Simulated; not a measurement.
{"formula": "Li3BaReN3", "space_group": "R-3", "property": "orbital make-up of the electronic states", "method": {"name": "r²SCAN, with Löwdin's projections of the states", "program": "our DFT code", "known_error": "In our tests on 61 crystals, our DFT code and VASP agreed within 0.05 eV on a centre and 1 point on a share nine times in ten, but another choice of orbitals often changes a share by 10 to 60% of itself, and typically moves a centre by 0.1 eV, or by 0.3 for an early metal's d and 0.7 for a metal's p."}, "notes": ["Our DFT code projects the states on free atoms' orbitals, made orthogonal by Löwdin's method, and our own script averages over energy, so counts and shares are approximate.", "A shell's centre is the mean energy of the middle 80% of its filled states, over all its element's atoms, and its marks are the means around their 10% and 90% points. Its count includes its share of the bonds, so a formally empty shell has one too.", "What a shell has below the lowest energy that is counted, as in the 2s bands of N, O and F, is left out, so its count can be short.", "Energies are from the valence-band top, and states are counted down to −12 eV, or −17 for Ba 5p. A shell may have gaps between its marks, so its centre is a mean and needn't be a level. Weight in a distant band can pull a mark far out, and the centre too.", "The shares of the highest filled and the lowest empty state are means over any states that are degenerate with them. Those within 0.3 eV can differ, since a flatter band nearby can outweigh that state.", "The rest of the states lies in shells that aren't named, such as most elements' outer s, or in no orbital, as between the atoms. Most metals' empty p shells aren't projected on, so their neighbours' counts and shares take in part of that weight.", "The empty d shell of Ba is projected on for the shares, and not for the counts.", "The d shell of Ba is wide enough to take in part of the neighbours' states, so its weight in the filled states can be too high.", "These states are calculated without spin–orbit coupling, which would split Ba 5p and Re 5d."], "structure": {"cell": {"a": 5.944, "c": 20.139}, "sites": [["Li", "18f", 0.0255, 0.3943, 0.3675], ["Ba", "6c", 0, 0, 0.1634], ["Re", "6c", 0, 0, 0.4372], ["N", "18f", 0.0049, 0.2955, 0.5971]], "relaxed_in": "r²SCAN", "starting_structure": "a guess, made by putting other elements into a structure that a learned potential had relaxed, and scaling its cell"}, "values": {"filled_shells": {"Ba 5p": {"electrons_per_atom": 5.9, "centre_eV": -13.24, "lower_mark_eV": -14.9, "upper_mark_eV": -12.1}, "Re 5d": {"electrons_per_atom": 5.0, "centre_eV": -4.59, "lower_mark_eV": -5.6, "upper_mark_eV": -1.0}, "N 2p": {"electrons_per_atom": 4.4, "centre_eV": -3.79, "lower_mark_eV": -5.5, "upper_mark_eV": -1.7}}, "shares_within_0.3_eV_of_the_valence_band_top_percent": {"N 2p": 47, "Re 5d": 29, "Ba 5d": 15, "the rest": 9}, "shares_within_0.3_eV_of_the_conduction_band_bottom_percent": {"Ba 5d": 33, "Re 5d": 28, "N 2p": 28, "the rest": 11}, "shares_of_the_highest_filled_state_percent": {"N 2p": 50, "Re 5d": 31, "Ba 5d": 9, "the rest": 9}, "shares_of_the_lowest_empty_state_percent": {"Ba 5d": 40, "Re 5d": 26, "N 2p": 25, "the rest": 8}}, "ground_state": {"method": "r²SCAN", "program": "our DFT code", "energy_above_hull_meV_per_atom": 0, "magnetic_order": "none"}, "notes_on_the_results": {"notes": ["The highest energy at which Ba 5p holds most of the states is −12.53 eV, and the next band begins 6.60 eV above that.", "The remaining notes are on the crystal's structure and ground state.", "At its size, the gap in r²SCAN is typically 20 to 40% too narrow, by our tests, and can be under half the real one."]}, "run_times": {"this_property": ["Our DFT code, r²SCAN single point with density of states, 2 runs (16 atoms, 5×5×5 k-mesh, 11×11×11 k-mesh for the density of states): 31 to 42 s each on 16 vCPUs (Intel Xeon).", "Of these, the runs added for the analysis of the shells (methods run: r²SCAN) used 11 vCPU-minutes.", "Of these, the runs added for the analysis of the band edges (methods run: r²SCAN) used 8.3 vCPU-minutes.", "A calculation may also rest on runs that weren't added for it."]}}